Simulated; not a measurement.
{"title": "Ordered monolayers of R–COOH (R = butyl) on bare α-Al₂O₃(1-102)", "method": "Plane-wave PAW DFT in VASP 6.6.1, at 0 K with no vibrations. rev-vdW-DF2 relaxed the structures, and r²SCAN+rVV10, optB88-vdW and BEEF-vdW are single points on those. The three vdW-DFs use VASP's recommended PAW datasets at 500 eV, and r²SCAN+rVV10 harder ones at 600 eV. The single points have real-space projectors, a dipole correction and on a metal a finer mesh of k-points than the relaxations. Smearing is Gaussian, of 0.15 eV on a metal and otherwise 0.03, and energies are extrapolated to none. At each density, rigid molecules with extended chains were packed from random starts, the learned potential PET-MAD-S with D3 relaxed and varied the best of those, and DFT relaxed the lowest few. The free molecule is the lowest of up to four conformers, with its chain extended. A second search on the potential began from the lowest arrangements of the heads and their protons that it had found with ethyl tails.", "known_errors": "This kind of calculation missed our marks against measured monolayers, each of which was compared at its measured density, or else at the one with the lowest energy per molecule. For 33 layers the change of work function was off by 0.5 to 0.6 eV (69 to 87%, by the functional), mostly too negative, which is about as poor as guessing one value. Only 8 of those were measured from a clean face, and there rev-vdW-DF2 was off by 0.4 eV (56%). The tilts of 22 were off by 23° (109%), mostly too large. The thicknesses of 13 were off by 18%, and the densities of 18 by 19%, both mostly too small. The energies are unchecked. A second, harder search of 55 random layers found a packing over 0.1 eV lower for 3 of them, by up to 0.3 eV (16%). It moved their changes of work function, which depend strongly on the packing, by about 0.14 eV (12%) on average, and by up to 1.6 eV. Finer k-points moved 16 layers' energies by at most 0.02 eV (0.3% on average). The layer is a perfect crystal with at most three molecules in its cell, on a flat face. So small a cell can space the heads unevenly, which overstates a layer's crowding. A real layer has disordered chains, domains and pinholes, and may rebuild the face, as thiolates do on Cu, Ag and Au by binding adatoms. The search started from the stated form of the head, with acidic protons free to move, so another form may be lower. No barrier to forming the layer, or to its falling apart, was calculated. The energies leave out the entropy that a gas loses on binding, and any solvent, so they don't by themselves say which density forms. ", "face": {"name": "bare α-Al₂O₃(1-102)", "made": "The slab was cut from the bulk crystal, with 3 layers of five planes, of which the lowest is held. Its back is bare and relaxed. It keeps the lattice constants of r²SCAN+rVV10, and was relaxed again in each layer's own cell."}, "molecule": {"formula": "C₅H₁₀O₂", "smiles": "OC(=O)CCCC", "R": "butyl"}, "equation": "R–COOH → RCOO* + H*", "notation": "* marks what is on the face, and a negative energy is downhill from the clean face and the gas. The H* is on one of the face's anions. A tilt is from the face's normal, and the thickness runs from the clean face's highest atom to each molecule's highest, both other than H, and is averaged over the cell's molecules. The change of work function is that of the vacuum level over the face, against that under the slab. It leaves out band bending.", "layers": [{"molecules_per_nm²": 4.11, "area_per_molecule_Å²": 24.3, "molecules_in_the_cell": 1, "k_points": "4×3", "energy_of_the_equation_per_molecule_eV": {"rev-vdW-DF2": -3.24, "r²SCAN+rVV10": -3.48, "optB88-vdW": -3.5, "BEEF-vdW": -2.87}, "energy_per_area_in_rev-vdW-DF2_eV_per_nm²": -13.3, "change_of_work_function_eV": {"rev-vdW-DF2": -1.47, "r²SCAN+rVV10": -1.46, "optB88-vdW": -1.47, "BEEF-vdW": -1.38}, "tilt_of_each_tail_degrees": [44], "thickness_Å": 5.8, "gauche_bonds_within_the_cell's_tails": 0, "each_molecule's_bonds_to_the_face_Å": ["O–Al 1.90, O–Al 1.93"], "packings_relaxed_with_the_potential": 206, "DFT's_other_packings_above_it_eV_per_molecule": [0.03, 0.05, 0.1]}, {"molecules_per_nm²": 2.74, "area_per_molecule_Å²": 36.5, "molecules_in_the_cell": 2, "k_points": "1×3", "energy_of_the_equation_per_molecule_eV": {"rev-vdW-DF2": -3.2, "r²SCAN+rVV10": -3.46, "optB88-vdW": -3.46, "BEEF-vdW": -2.75}, "energy_per_area_in_rev-vdW-DF2_eV_per_nm²": -8.8, "change_of_work_function_eV": {"rev-vdW-DF2": -1.05, "r²SCAN+rVV10": -1.04, "optB88-vdW": -1.05, "BEEF-vdW": -0.98}, "tilt_of_each_tail_degrees": [90, 56], "thickness_Å": 4.5, "gauche_bonds_within_the_cell's_tails": 1, "each_molecule's_bonds_to_the_face_Å": ["O–Al 1.89, O–Al 1.93", "O–Al 1.88, O–Al 1.92"], "packings_relaxed_with_the_potential": 468, "DFT's_other_packings_above_it_eV_per_molecule": [0.01, 0.01]}], "between_the_densities": {"molecules_per_nm²_with_the_lowest_energy_per_molecule": {"rev-vdW-DF2": 4.11, "r²SCAN+rVV10": 4.11, "optB88-vdW": 4.11, "BEEF-vdW": 4.11}, "one_density_is_within_0.05_eV_of_the_lowest_in_every_method": true, "energy_of_each_added_molecule_eV": {"from 2.74 to 4.11 per nm²": {"rev-vdW-DF2": -3.3, "r²SCAN+rVV10": -3.5, "optB88-vdW": -3.6, "BEEF-vdW": -3.1}}, "note": "An added molecule's energy is a small difference between two layers, which magnifies their errors several times."}, "structure_of_one_layer": {"molecules_per_nm²": 4.11, "cell_Å": [[4.185, -2.254, 0.0], [2.429, 4.509, 0.0], [0.0, 0.0, 36.0]], "atoms_Å": ["O 1.94 0.21 1.00 held", "O 2.41 2.87 1.00 held", "Al 1.07 1.70 1.41 held", "Al 4.14 2.96 1.41 held", "O 4.37 1.15 1.92 held", "O 3.61 -1.35 1.92 held", "Al 2.88 0.31 2.69 held", "Al 6.16 1.46 2.69 held", "O 1.77 1.75 3.13 held", "O 3.79 3.58 3.13 held", "O 5.49 1.72 4.43", "O 3.47 -0.10 4.42", "Al 4.41 3.18 4.82", "Al 5.28 -0.20 4.82", "O 1.23 0.34 5.54", "O 2.91 2.35 5.55", "Al 2.17 4.01 6.26", "Al 3.03 0.65 6.26", "O 2.84 -1.28 6.60", "O 4.85 0.53 6.62", "O 2.34 0.88 7.98", "O 2.76 3.64 7.96", "Al 5.44 0.10 8.37", "Al 2.14 -1.01 8.29", "O 4.67 1.81 9.04", "O 3.91 -0.72 9.16", "Al 3.18 1.01 9.82", "Al 2.24 4.27 9.81", "O 2.14 2.45 10.05", "O 1.66 -0.20 10.22", "O 8.07 -1.40 11.57", "C 9.17 -0.96 12.04", "O 9.82 0.05 11.54", "C 9.74 -1.65 13.25", "C 10.90 -0.92 13.93", "C 11.36 -1.61 15.21", "C 12.50 -0.85 15.89", "H 10.06 -2.65 12.89", "H 8.91 -1.84 13.96", "H 11.74 -0.83 13.22", "H 10.59 0.12 14.15", "H 10.51 -1.70 15.90", "H 11.68 -2.64 14.97", "H 12.85 -1.37 16.80", "H 13.36 -0.74 15.21", "H 12.18 0.16 16.19", "H 1.95 -0.88 10.87"]}, "run_times": ["rev-vdW-DF2 relaxation of a molecule in VASP, with the learned potential PET-MAD-S choosing the steps, 2 runs (17 atoms): 191 to 204 s each on 32 vCPUs (AMD EPYC).", "single points of a molecule in VASP, in rev-vdW-DF2, optB88-vdW, BEEF-vdW (17 atoms): 233 s on 32 vCPUs (AMD EPYC).", "single points of a molecule in VASP, in r²SCAN+rVV10 (17 atoms): 247 s on 32 vCPUs (Intel Xeon).", "search over packings with the learned potential PET-MAD-S and D3, 6 runs (41 to 47 atoms): 157 to 420 s each on 16 vCPUs (AMD EPYC, Intel Xeon).", "rev-vdW-DF2 relaxation in VASP, with the learned potential PET-MAD-S choosing the steps, 6 runs (30 to 47 atoms): 407 to 651 s each on 16 vCPUs (AMD EPYC, Intel Xeon).", "single points in VASP, in rev-vdW-DF2, optB88-vdW, BEEF-vdW, 2 runs (30 to 47 atoms): 434 to 459 s each on 16 vCPUs (AMD EPYC).", "single points in VASP, in r²SCAN+rVV10, 4 runs (30 to 124 atoms): 256 to 1,059 s each on 32 vCPUs (AMD EPYC).", "single points in VASP, in rev-vdW-DF2, with spin (47 atoms): 338 s on 16 vCPUs (AMD EPYC).", "search over packings with the learned potential PET-MAD-S and D3, 6 runs (112 to 124 atoms): 834 to 2,006 s each on 32 vCPUs (AMD EPYC, Intel Xeon).", "rev-vdW-DF2 relaxation in VASP, with the learned potential PET-MAD-S choosing the steps, 6 runs (90 to 124 atoms): 428 to 746 s each on 32 vCPUs (AMD EPYC, Intel Xeon).", "single points in VASP, in rev-vdW-DF2, optB88-vdW, BEEF-vdW, 2 runs (90 to 124 atoms): 602 to 643 s each on 32 vCPUs (AMD EPYC, Intel Xeon).", "single points in VASP, in rev-vdW-DF2, with spin (124 atoms): 719 s on 32 vCPUs (Intel Xeon)."]}